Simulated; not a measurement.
{"solid": "SiO2", "about": "A crystal that was tested as a rival to conductors in their atomic layer deposition. It may be unstable, or no solid at these temperatures. It was relaxed from 3 structures of databases, of which the lowest goes on, with no shaking. No other forms were searched, so this needn't be the lowest or the usual one.", "method": "Plane-wave PAW DFT, with no Hubbard U or spin–orbit coupling. rev-vdW-DF2 made the structures, and the other functionals are single points on those. Each energy had a search for lower electronic states, and is extrapolated to no smearing. optB88-vdW is close kin to rev-vdW-DF2, so their agreement shows little, and RPBE has no dispersion, which leaves layered and molecular crystals strained or unbound. Every functional's thermal terms come from rev-vdW-DF2's harmonic phonons (by phonopy), at a fixed volume, with no electronic, magnetic or configurational entropy. Melting, sublimation and other changes of phase are ignored.", "lab_check": "This sort of solid hasn't been checked against measurements here.", "formation_in_eV_an_atom": {"from": "solid Si and O₂ as an ideal gas at 1 bar", "static_energy": {"rev-vdW-DF2": -2.89, "r²SCAN+rVV10": -3.053, "optB88-vdW": -2.963, "RPBE": -2.608}, "agreement_on_that": "The methods agree on the sign, and range over 0.44 eV an atom, or 15% of their mean.", "enthalpy_at_298_K": {"rev-vdW-DF2": -2.857, "r²SCAN+rVV10": -3.021, "optB88-vdW": -2.93, "RPBE": -2.575}, "free_energy_at_200_°C": {"rev-vdW-DF2": -2.559, "r²SCAN+rVV10": -2.723, "optB88-vdW": -2.632, "RPBE": -2.277}, "free_energy_at_300_°C": {"rev-vdW-DF2": -2.496, "r²SCAN+rVV10": -2.66, "optB88-vdW": -2.57, "RPBE": -2.215}, "free_energy_at_400_°C": {"rev-vdW-DF2": -2.434, "r²SCAN+rVV10": -2.597, "optB88-vdW": -2.507, "RPBE": -2.152}}, "in_rev-vdW-DF2": {"space_group": "P3_221 (154)", "volume_in_Å³_an_atom": 12.63, "shortest_distances_in_Å": {"O–O": 2.637, "O–Si": 1.623, "Si–Si": 3.066}, "structure": {"cell": {"a_Å": 4.919, "b_Å": 4.919, "c_Å": 5.426, "alpha": 90.0, "beta": 90.0, "gamma": 120.0}, "fractional_positions": "Si 0.0000 0.4662 0.3333; Si 0.5338 0.5338 0.0000; Si 0.4662 0.0000 0.6667; O 0.1370 0.7262 0.5531; O 0.5891 0.8630 0.8864; O 0.2738 0.4109 0.2198; O 0.4109 0.2738 0.7802; O 0.8630 0.5891 0.1136; O 0.7262 0.1370 0.4469"}, "other_forms": [{"space_group": "P3_121 (152)", "higher_by_eV_an_atom": 0.0}, {"space_group": "C2/c (15)", "higher_by_eV_an_atom": 0.002}], "phonons": {"atoms_in_the_supercell": 54, "highest_in_cm⁻¹_with_no_LO–TO_splitting": 1191, "zero_point_energy_in_eV_an_atom": 0.102, "entropy_at_298_K_in_J/K_a_mole_of_formula_units": 42.7}}, "Kohn–Sham_gap_in_eV_on_the_k-mesh,_which_can_miss_the_band_edges_or_a_crossing": {"rev-vdW-DF2": 5.76, "r²SCAN+rVV10": 6.42, "optB88-vdW": 5.83, "RPBE": 6.07}, "run_times": ["rev-vdW-DF2 relaxation of a crystal, 3 runs (9 to 18 atoms): 5 to 14 s each on 16 vCPUs (AMD EPYC).", "rev-vdW-DF2 single point, with a search for lower electronic states, 3 runs (9 to 18 atoms): 5 to 12 s each on 16 vCPUs (AMD EPYC).", "r²SCAN+rVV10 single point, with a search for lower electronic states (9 atoms): 6 s on 16 vCPUs (AMD EPYC).", "optB88-vdW single point, with a search for lower electronic states (9 atoms): 6 s on 16 vCPUs (AMD EPYC).", "RPBE single point, with a search for lower electronic states (9 atoms): 6 s on 16 vCPUs (AMD EPYC).", "rev-vdW-DF2 forces for phonopy's finite displacements, in the DFT code (54 atoms): 31 s on 16 vCPUs (AMD EPYC)."]}